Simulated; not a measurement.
{"formula": "Ca3Zn4Sn2", "space_group": "C2/m", "property": "plasma frequency and Fermi velocity", "method": {"name": "r²SCAN", "program": "The DFT code and BoltzTraP2 26.3.1", "known_error": "In our tests on 28 metals, its plasma frequencies missed the measured ones by 13% in the median and were mostly too high, most of all in the magnets Fe and FeSn, at 1.7 and 2.6 times the measured."}, "notes": ["BoltzTraP2 interpolated the bands from 746 irreducible k-points. The sums over the Fermi surface are at 300 K, without spin–orbit coupling. The plasma frequency is Drude's, unscreened. All electrons are taken to have one mean free path λ, which isn't calculated. Correlations that make electrons heavier are left out."], "values": {"plasma_frequency_eV": 3.45, "rms_fermi_velocity_1e5_m_per_s": 5.85, "resistivity_times_mean_free_path_1e-16_ohm_m2": 26.4, "lowest_plasma_frequency_eV": 2.66, "highest_plasma_frequency_eV": 4.02, "resistivity_times_mean_free_path_along_best_axis_1e-16_ohm_m2": 19.9, "resistivity_times_mean_free_path_along_worst_axis_1e-16_ohm_m2": 45.8}, "structure": {"cell": {"a": 10.984, "b": 4.55, "c": 8.902, "beta": 110.42}, "sites": [["Ca", "2a", 0, 0, 0], ["Ca", "4i", 0.3336, 0, 0.3299], ["Zn", "4i", 0.0606, 0, 0.4052], ["Zn", "4i", 0.2816, 0, 0.961], ["Sn", "4i", 0.3899, 0, 0.726]], "relaxed_in": "r²SCAN", "starting_structure": "a guess, made by putting other elements into a known structure and scaling its cell"}, "ground_state": {"method": "r²SCAN", "program": "dft", "energy_above_hull_meV_per_atom": 27, "magnetic_order": "none"}, "notes_on_the_results": {"notes": ["The plasma frequency is 4.02 eV normal to the bc plane, 3.52 along b and 2.66 along c, with a root mean square of 3.45. On their own k-mesh, these sums have 0.31 states per eV and atom at the Fermi level.", "The resistivity times λ is 19.9 × 10⁻¹⁶ Ω m² at 4° from the normal to the bc plane, 23.9 along b and 45.8 at 4° from c, with a harmonic mean of 26.4."]}, "run_times": {"this_property": ["r²SCAN single point with band energies, 5 runs (9 atoms, 240 k-points): from 8 s (bands at 113 k-points) to 30 s (bands at 320 k-points) on 16 vCPUs, summing to 87 s.", "BoltzTraP2, band interpolation and Boltzmann transport, 3 runs (9 atoms, 5 bands): from 4 s (113 irreducible k-points) to 7 s (746 irreducible k-points) on 4 vCPUs (AMD EPYC), summing to 16 s.", "Together these used 24 vCPU-minutes."]}}